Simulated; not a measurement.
{"material": "Fm-3m CrN(100) on I-42d CdSnP₂(100)", "family": "junctions of semiconductors and insulators", "design": {"substrate": "CdSnP2", "film": "CrN", "fit": 1}, "method": "One abrupt interface between two stoichiometric slabs in vacuum, at 0 K, with the film strained to the substrate. Indices are on the axes of each space group's standard setting. Each crystal was relaxed beforehand in r²SCAN+rVV10 in VASP. The learned potential PET-MAD ranked its faces and endings, and with D3 chose the arrangement, and but for magnetic metals and some other magnets set the film's thinning and inner displacements and each slab's far face, which DFT holds as they are. r²SCAN+rVV10 in our DFT code (PAW, 480 eV, dipole correction) relaxed up to 6 Å on each side of the interface, and the same atoms of each slab alone, for up to three pairs of endings. The values are those of the pair with the highest work of separation less the cost of its two cuts, which is the potential's less what the bare slabs gain in DFT. Band edges are those of the unstrained bulk crystals in HSE06, plus any spin–orbit shift from r²SCAN in VASP, lined up by the atoms' potentials in each slab's middle, and followed to the interface along any field there.", "check_against_measurements": {"summary": "The valence offsets were compared with published measurements on 103 pairs, whatever face was measured, and the conduction offsets on 40, many of them derived from measured gaps. They were 0.91 and 0.93 eV off (root mean square). Half of the valence offsets were within 0.38 eV, but 19 missed by over 1 eV, and the worst by 3.9 eV. Sorted afterwards, those with a face that is said to be made neutral by a partly filled plane, or with a warning of a field, did no better than predicting no change, and those with a gap of over 6 eV were about 1.2 eV off. The work and the dipole are unchecked. About a fifth of the library was added after this comparison: most of its magnets, ordered alloys and semimetals, every crystal of over 24 atoms, and those with Pr, Nd or a noble gas.", "properties": {"valence offset": {"bar": "missed, with a mean error in a change of 0.92 eV, against a bar of 0.35 and 1.76 for predicting no change", "least_change_taken_as_resolved": "0.95 eV"}, "conduction offset": {"bar": "missed, with a mean error in a change of 0.70 eV, against a bar of 0.35 and 1.42 for predicting no change", "least_change_taken_as_resolved": "0.95 eV"}}}, "warnings": ["Real CrN has another antiferromagnetic order than this one.", "HSE06 can miss a magnet's gap by over 1 eV. It makes those of iron(III)'s and chromium(III)'s oxides too wide, and those of manganese(II)'s compounds too narrow.", "Nothing tests how far the two crystals would react in time, or whether this interface could be grown. Other faces, endings or oxygen contents can give very different values."], "caution": "Some of these results are doubtful; see the notes after them.", "substrate": {"formula": "CdSnP2", "space_group": "I-42d", "lattice_lengths_A": [5.911, 5.911, 11.564], "face": "(100)", "cells_in_the_ending": 1, "outer_planes_before_relaxing": "P₂, Cd₂Sn₂ at 1.5 Å, P₄ at 3.0 Å (the cut goes through a plane of P₄, and leaves it partly filled, with P₂)", "on_the_relaxed_bare_face": "each element's outermost atom lies at a depth of 0.0 Å for P, 1.5 Å for Sn and 1.7 Å for Cd", "hse06_gap_eV": 1.2, "r2scan_rvv10_gap_without_spin_orbit_coupling_eV": 0.82, "spin_orbit_coupling_included": true, "bare_ionisation_energy_eV": 5.47, "bare_electron_affinity_eV": 4.27}, "film": {"formula": "CrN", "space_group": "Fm-3m", "lattice_lengths_A": [4.15, 4.15, 4.15], "face": "(100)", "cells_in_the_ending": 1, "outer_planes_before_relaxing": "Cr₂N₂, Cr₂N₂ at 2.1 Å", "on_the_relaxed_bare_face": "each element's outermost atom lies at a depth of 0.0 Å for N and 0.1 Å for Cr", "space_group_note": "The group is that without the spins. The cell was relaxed in a magnetic order of lower symmetry.", "note": "The lattice lengths are the unstrained crystal's, and the bare levels the strained film's.", "hse06_gap_eV": 1.62, "r2scan_rvv10_gap_without_spin_orbit_coupling_eV": 0.29, "spin_orbit_coupling_included": false, "bare_ionisation_energy_eV": 4.9, "bare_electron_affinity_eV": 3.28}, "fit": "4 cells of CrN(100) on 1 of CdSnP₂(100), with [011] along [010], in 68.4 Å² and 240 atoms; the film is strained by +0.3% and −1.0% in the plane and +0.4% along its normal", "values": {"valence_offset_eV": 0.05, "conduction_offset_eV": 0.47, "work_of_separation_J_per_m2": 0.7, "shortest_distance_across_A": 2.36, "interface_dipole_eV": -0.52, "alignment": "between types I and II, as the two valence edges are nearly level"}, "standard_errors": {}, "definitions": {"valence_offset_eV": "The film's valence edge less the substrate's.", "conduction_offset_eV": "The film's conduction edge less the substrate's.", "work_of_separation_J_per_m2": "The energy to part the interface into two relaxed slabs, with the film still strained.", "shortest_distance_across_A": "The shortest distance between an atom of the substrate and one of the film.", "interface_dipole_eV": "How far joining raises the film's levels against the substrate's, from where a common vacuum level puts them."}, "search": ["the learned potential PET-MAD, with D3's dispersion, relaxed 32 placings, and has a work of separation of 0.40 J/m² for this one", "CdSnP₂ ends, before relaxing and in one cell of its face, in P₂, Cd₂Sn₂ at 1.5 Å, P₄ at 3.0 Å (the cut goes through a plane of P₄, and leaves it partly filled, with P₂)", "CrN ends, before relaxing and in one cell of its face, in Cr₂N₂, Cr₂N₂ at 2.1 Å", "the potential has no spin, and was given Al in place of Cr", "in the search, magnetic CrN kept its bulk's structure throughout"], "other_endings": [], "bonding": "shortest distance across 2.36 Å (N–Cd, the film's atom first); contacts within 1.17 times their covalent radii and 0.7 Å of both atoms' shortest: N–Cd 1.5 per nm² at 2.36 Å, Cr–P 2.9 per nm² at 2.40–2.42 Å", "magnetism": ["bulk CrN is antiferromagnetic, with 2.8 µB on Cr, which came lowest from 3 collinear starts in VASP's r²SCAN before it was relaxed, by 23 meV for each magnetic atom; longer and non-collinear orders weren't tried, and the real crystal's may differ", "in our DFT code's spheres, which differ from VASP's, its magnetic atoms nearest the interface have 2.3 to 2.4 µB on Cr, against 2.3 µB on Cr at the bare face; inside the slab they have 2.3 to 2.4 µB on Cr", "CrN's cells are counted as magnetic ones, and its slab's moments needn't cancel", "with spins started as in the bulk, the joined cell has 0.0 µB, and its parts 0.0"], "moments_of_the_structures_atoms_bohr_magnetons": [-0.0, 0.0, 0.0, -0.0, -0.0, 0.0, 0.0, 0.0, 0.0, -0.0, -0.0, 0.0, -0.0, -0.0, 0.0, 0.0, -0.0, 0.0, -0.0, 0.0, -0.0, -0.0, 0.0, 0.0, 0.0, 0.0, -0.0, -0.0, 0.0, 0.0, 0.0, 0.0, 0.0, 0.0, 0.0, 0.0, 0.0, -0.0, 0.0, 0.0, 0.0, -0.0, 0.0, -0.0, -0.0, -0.0, -0.0, 0.0, 0.0, 0.0, 0.0, 0.0, 0.0, -0.0, -0.0, -0.0, 0.0, 0.0, 0.0, -0.0, -0.0, 0.01, -0.02, 0.02, 2.41, -0.0, -2.41, 0.0, 2.34, 0.04, -2.34, -0.04, 2.36, -0.0, -2.36, 0.0, 2.36, -0.0, -2.36, 0.0, 2.36, 0.0, -2.36, -0.0, 2.36, -0.0, -2.36, -0.0, 2.36, 0.0, -2.36, -0.0, 2.3, 0.0, -2.35, 0.0, 2.33, -0.01, -2.35, -0.01, 2.32, -0.03, -2.18, 0.03, 2.3, 0.01, -2.28, -0.0, 2.41, -0.0, -2.41, 0.0, 2.34, 0.04, -2.34, -0.04, 2.36, -0.0, -2.36, 0.0, 2.36, -0.0, -2.36, 0.0, 2.36, 0.0, -2.36, -0.0, 2.36, 0.0, -2.36, 0.0, 2.36, -0.0, -2.36, -0.0, 2.35, -0.0, -2.34, -0.01, 2.34, 0.0, -2.33, 0.0, 2.27, 0.0, -2.31, 0.04, 2.32, -0.01, -2.35, 0.01, 2.41, -0.0, -2.41, 0.0, 2.34, 0.04, -2.34, -0.04, 2.36, -0.0, -2.36, 0.0, 2.36, -0.0, -2.36, 0.0, 2.36, 0.0, -2.36, -0.0, 2.36, -0.0, -2.36, -0.0, 2.36, 0.0, -2.36, -0.0, 2.33, 0.0, -2.35, 0.0, 2.32, -0.0, -2.35, -0.01, 2.3, -0.04, -2.27, 0.0, 2.26, 0.01, -2.27, -0.01, 2.41, -0.0, -2.41, 0.0, 2.34, 0.04, -2.34, -0.04, 2.36, -0.0, -2.36, 0.0, 2.36, -0.0, -2.36, 0.0, 2.36, 0.0, -2.36, 0.0, 2.36, 0.0, -2.36, -0.0, 2.36, -0.0, -2.36, -0.0, 2.36, -0.0, -2.35, -0.0, 2.35, 0.0, -2.34, 0.02, 2.31, -0.03, -2.32, 0.03, 2.31, -0.02, -2.28, 0.01], "structure": {"cell_A": [[5.911, 0.0, 0.0], [0.0, 11.564, 0.0], [0.0, 0.0, 60.48]], "symbols": "P P Cd Cd Sn Sn P P P P Cd Cd Sn Sn P P P P Cd Cd Sn Sn P P P P Cd Cd Sn Sn P P P P Cd Cd Sn Sn P P P P Cd Cd Sn Sn P P P P Cd Cd Sn Sn P P P P Cd Cd Sn Sn P P Cr N Cr N Cr N Cr N Cr N Cr N Cr N Cr N Cr N Cr N Cr N Cr N Cr N Cr N Cr N Cr N Cr N Cr N Cr N Cr N Cr N Cr N Cr N Cr N Cr N Cr N Cr N Cr N Cr N Cr N Cr N Cr N Cr N Cr N Cr N Cr N Cr N Cr N Cr N Cr N Cr N Cr N Cr N Cr N Cr N Cr N Cr N Cr N Cr N Cr N Cr N Cr N Cr N Cr N Cr N Cr N Cr N Cr N Cr N Cr N Cr N Cr N Cr N Cr N Cr N Cr N Cr N Cr N Cr N Cr N Cr N Cr N Cr N Cr N Cr N Cr N Cr N Cr N Cr N Cr N Cr N Cr N Cr N Cr N Cr N Cr N Cr N Cr N", "substrate_atoms": 64, "positions_from_the_learned_potential_A": [[3.88, 8.16, 6.79], [2.32, 9.69, 6.87], [5.4, 2.18, 8.66], [3.31, 6.33, 8.47], [0.06, 8.89, 8.26], [3.44, 0.09, 8.25], [4.55, 10.14, 9.92], [1.64, 1.32, 9.66], [1.31, 7.21, 9.71], [4.41, 4.33, 9.69], [2.92, 8.65, 11.2], [0.1, 0.06, 11.29], [2.9, 2.88, 11.18], [5.89, 5.75, 11.22], [1.48, 4.34, 12.65], [4.48, 7.23, 12.7], [4.39, 1.45, 12.7], [1.48, 10.12, 12.74], [0.0, 2.89, 14.17], [2.96, 5.78, 14.17], [0.0, 8.67, 14.17], [2.96, 0.0, 14.17], [4.43, 10.12, 15.6], [1.52, 1.45, 15.65], [1.43, 7.23, 15.65], [4.43, 4.34, 15.7], [2.96, 8.67, 17.13], [0.0, 0.0, 17.13], [2.96, 2.89, 17.13], [0.0, 5.78, 17.13], [1.48, 4.34, 18.56], [4.48, 7.23, 18.61], [4.39, 1.45, 18.61], [1.48, 10.12, 18.65], [0.0, 2.89, 20.08], [2.96, 5.78, 20.08], [0.0, 8.67, 20.08], [2.96, 0.0, 20.08], [4.43, 10.12, 21.52], [1.52, 1.45, 21.56], [1.43, 7.23, 21.56], [4.43, 4.34, 21.61], [2.96, 8.67, 23.04], [0.0, 0.0, 23.04], [2.96, 2.89, 23.04], [0.0, 5.78, 23.04], [1.48, 4.34, 24.47], [4.48, 7.23, 24.52], [4.39, 1.45, 24.52], [1.48, 10.12, 24.56], [0.04, 2.86, 26.0], [2.83, 5.88, 25.91], [0.05, 8.66, 26.03], [2.99, 11.51, 25.98], [4.43, 10.07, 27.55], [1.64, 1.4, 27.48], [1.33, 7.14, 27.59], [4.33, 4.4, 27.25], [3.44, 7.97, 28.72], [5.56, 0.48, 28.71], [2.89, 3.11, 28.85], [5.44, 5.9, 28.94], [0.7, 3.94, 30.22], [4.92, 2.33, 30.29], [1.4, 2.73, 53.69], [5.84, 1.29, 53.69], [1.4, 11.41, 53.69], [5.84, 4.18, 53.69], [5.84, 1.18, 51.61], [1.4, 11.3, 51.61], [5.84, 4.07, 51.61], [1.4, 2.63, 51.61], [1.4, 11.2, 49.53], [5.84, 3.97, 49.53], [1.4, 2.52, 49.53], [5.84, 1.08, 49.53], [5.84, 3.87, 47.45], [1.4, 2.42, 47.45], [5.84, 0.97, 47.45], [1.4, 11.09, 47.45], [1.4, 2.32, 45.37], [5.84, 0.87, 45.37], [1.4, 10.99, 45.37], [5.84, 3.76, 45.37], [5.84, 0.76, 43.29], [1.4, 10.88, 43.29], [5.84, 3.66, 43.29], [1.4, 2.21, 43.29], [1.4, 10.78, 41.21], [5.84, 3.55, 41.21], [1.4, 2.11, 41.21], [5.84, 0.66, 41.21], [5.84, 3.45, 39.13], [1.4, 2.0, 39.13], [5.84, 0.56, 39.13], [1.4, 10.67, 39.13], [1.4, 1.9, 37.05], [5.84, 0.45, 37.05], [1.4, 10.57, 37.05], [5.84, 3.34, 37.05], [5.84, 0.35, 34.97], [1.4, 10.46, 34.97], [5.84, 3.24, 34.97], [1.4, 1.79, 34.97], [4.36, 4.58, 32.89], [5.84, 3.13, 32.89], [4.36, 1.69, 32.89], [5.84, 0.24, 32.89], [1.4, 8.52, 53.69], [5.84, 7.07, 53.69], [1.4, 5.62, 53.69], [5.84, 9.96, 53.69], [5.84, 6.97, 51.61], [1.4, 5.52, 51.61], [5.84, 9.86, 51.61], [1.4, 8.41, 51.61], [1.4, 5.42, 49.53], [5.84, 9.75, 49.53], [1.4, 8.31, 49.53], [5.84, 6.86, 49.53], [5.84, 9.65, 47.45], [1.4, 8.2, 47.45], [5.84, 6.76, 47.45], [1.4, 5.31, 47.45], [1.4, 8.1, 45.37], [5.84, 6.65, 45.37], [1.4, 5.21, 45.37], [5.84, 9.54, 45.37], [5.84, 6.55, 43.29], [1.4, 5.1, 43.29], [5.84, 9.44, 43.29], [1.4, 7.99, 43.29], [1.4, 5.0, 41.21], [5.84, 9.33, 41.21], [1.4, 7.89, 41.21], [5.84, 6.44, 41.21], [5.84, 9.23, 39.13], [1.4, 7.78, 39.13], [5.84, 6.34, 39.13], [1.4, 4.89, 39.13], [1.4, 7.68, 37.05], [5.84, 6.23, 37.05], [1.4, 4.79, 37.05], [5.84, 9.12, 37.05], [5.84, 6.13, 34.97], [1.4, 4.68, 34.97], [5.84, 9.02, 34.97], [1.4, 7.57, 34.97], [4.36, 10.36, 32.89], [5.84, 8.91, 32.89], [4.36, 7.47, 32.89], [5.84, 6.02, 32.89], [4.36, 2.73, 53.69], [2.88, 1.29, 53.69], [4.36, 11.41, 53.69], [2.88, 4.18, 53.69], [2.88, 1.18, 51.61], [4.36, 11.3, 51.61], [2.88, 4.07, 51.61], [4.36, 2.63, 51.61], [4.36, 11.2, 49.53], [2.88, 3.97, 49.53], [4.36, 2.52, 49.53], [2.88, 1.08, 49.53], [2.88, 3.87, 47.45], [4.36, 2.42, 47.45], [2.88, 0.97, 47.45], [4.36, 11.09, 47.45], [4.36, 2.32, 45.37], [2.88, 0.87, 45.37], [4.36, 10.99, 45.37], [2.88, 3.76, 45.37], [2.88, 0.76, 43.29], [4.36, 10.88, 43.29], [2.88, 3.66, 43.29], [4.36, 2.21, 43.29], [4.36, 10.78, 41.21], [2.88, 3.55, 41.21], [4.36, 2.11, 41.21], [2.88, 0.66, 41.21], [2.88, 3.45, 39.13], [4.36, 2.0, 39.13], [2.88, 0.56, 39.13], [4.36, 10.67, 39.13], [4.36, 1.9, 37.05], [2.88, 0.45, 37.05], [4.36, 10.57, 37.05], [2.88, 3.34, 37.05], [2.88, 0.35, 34.97], [4.36, 10.46, 34.97], [2.88, 3.24, 34.97], [4.36, 1.79, 34.97], [1.4, 4.58, 32.89], [2.88, 3.13, 32.89], [1.4, 1.69, 32.89], [2.88, 0.24, 32.89], [4.36, 8.52, 53.69], [2.88, 7.07, 53.69], [4.36, 5.62, 53.69], [2.88, 9.96, 53.69], [2.88, 6.97, 51.61], [4.36, 5.52, 51.61], [2.88, 9.86, 51.61], [4.36, 8.41, 51.61], [4.36, 5.42, 49.53], [2.88, 9.75, 49.53], [4.36, 8.31, 49.53], [2.88, 6.86, 49.53], [2.88, 9.65, 47.45], [4.36, 8.2, 47.45], [2.88, 6.76, 47.45], [4.36, 5.31, 47.45], [4.36, 8.1, 45.37], [2.88, 6.65, 45.37], [4.36, 5.21, 45.37], [2.88, 9.54, 45.37], [2.88, 6.55, 43.29], [4.36, 5.1, 43.29], [2.88, 9.44, 43.29], [4.36, 7.99, 43.29], [4.36, 5.0, 41.21], [2.88, 9.33, 41.21], [4.36, 7.89, 41.21], [2.88, 6.44, 41.21], [2.88, 9.23, 39.13], [4.36, 7.78, 39.13], [2.88, 6.34, 39.13], [4.36, 4.89, 39.13], [4.36, 7.68, 37.05], [2.88, 6.23, 37.05], [4.36, 4.79, 37.05], [2.88, 9.12, 37.05], [2.88, 6.13, 34.97], [4.36, 4.68, 34.97], [2.88, 9.02, 34.97], [4.36, 7.57, 34.97], [1.4, 10.36, 32.89], [2.88, 8.91, 32.89], [1.4, 7.47, 32.89], [2.88, 6.02, 32.89]], "relaxed_positions_A": [[3.88, 8.16, 6.79], [2.32, 9.69, 6.87], [5.4, 2.18, 8.66], [3.31, 6.33, 8.47], [0.06, 8.89, 8.26], [3.44, 0.09, 8.25], [4.55, 10.14, 9.92], [1.64, 1.32, 9.66], [1.31, 7.21, 9.71], [4.41, 4.33, 9.69], [2.92, 8.65, 11.2], [0.1, 0.06, 11.29], [2.9, 2.88, 11.18], [5.89, 5.75, 11.22], [1.48, 4.34, 12.65], [4.48, 7.23, 12.7], [4.39, 1.45, 12.7], [1.48, 10.12, 12.74], [0.0, 2.89, 14.17], [2.96, 5.78, 14.17], [0.0, 8.67, 14.17], [2.96, 0.0, 14.17], [4.43, 10.12, 15.6], [1.52, 1.45, 15.65], [1.43, 7.23, 15.65], [4.43, 4.34, 15.7], [2.96, 8.67, 17.13], [0.0, 0.0, 17.13], [2.96, 2.89, 17.13], [0.0, 5.78, 17.13], [1.48, 4.34, 18.56], [4.48, 7.23, 18.61], [4.39, 1.45, 18.61], [1.48, 10.12, 18.65], [0.0, 2.89, 20.08], [2.96, 5.78, 20.08], [0.0, 8.67, 20.08], [2.96, 0.0, 20.08], [4.43, 10.12, 21.52], [1.52, 1.45, 21.56], [1.43, 7.23, 21.56], [4.43, 4.34, 21.61], [2.96, 8.67, 23.04], [0.0, 0.0, 23.04], [2.96, 2.89, 23.04], [0.0, 5.78, 23.04], [1.48, 4.34, 24.47], [4.48, 7.23, 24.52], [4.39, 1.45, 24.52], [1.48, 10.12, 24.56], [-0.02, 2.92, 25.99], [2.67, 6.05, 25.92], [0.02, 8.68, 26.08], [3.03, 11.46, 25.98], [4.33, 9.98, 27.62], [1.62, 1.38, 27.34], [1.36, 7.3, 27.73], [4.34, 4.62, 27.11], [3.1, 8.3, 29.45], [5.69, 0.25, 28.62], [2.9, 3.17, 28.52], [5.32, 6.09, 28.96], [0.72, 3.95, 29.75], [4.97, 2.37, 29.8], [1.5, 2.48, 52.8], [5.93, 1.03, 52.8], [1.5, 11.15, 52.8], [5.93, 3.92, 52.8], [5.93, 0.93, 50.72], [1.5, 11.04, 50.72], [5.93, 3.82, 50.72], [1.5, 2.37, 50.72], [1.5, 10.94, 48.64], [5.93, 3.71, 48.64], [1.5, 2.27, 48.64], [5.93, 0.82, 48.64], [5.93, 3.61, 46.56], [1.5, 2.16, 46.56], [5.93, 0.72, 46.56], [1.5, 10.83, 46.56], [1.5, 2.06, 44.48], [5.93, 0.61, 44.48], [1.5, 10.73, 44.48], [5.93, 3.5, 44.48], [5.93, 0.51, 42.4], [1.5, 10.62, 42.4], [5.93, 3.4, 42.4], [1.5, 1.95, 42.4], [1.5, 10.52, 40.32], [5.93, 3.29, 40.32], [1.5, 1.85, 40.32], [5.93, 0.4, 40.32], [5.93, 3.19, 38.24], [1.5, 1.74, 38.24], [5.93, 0.3, 38.24], [1.5, 10.42, 38.24], [1.5, 1.63, 36.19], [5.93, 0.18, 36.18], [1.5, 10.3, 36.17], [5.93, 3.08, 36.24], [5.93, 0.07, 34.1], [1.51, 10.2, 34.04], [5.93, 2.95, 34.17], [1.51, 1.52, 34.11], [4.43, 4.27, 32.12], [5.95, 2.86, 32.25], [4.5, 1.49, 32.01], [5.95, -0.03, 32.02], [1.5, 8.26, 52.8], [5.93, 6.81, 52.8], [1.5, 5.37, 52.8], [5.93, 9.7, 52.8], [5.93, 6.71, 50.72], [1.5, 5.26, 50.72], [5.93, 9.6, 50.72], [1.5, 8.15, 50.72], [1.5, 5.16, 48.64], [5.93, 9.49, 48.64], [1.5, 8.05, 48.64], [5.93, 6.6, 48.64], [5.93, 9.39, 46.56], [1.5, 7.94, 46.56], [5.93, 6.5, 46.56], [1.5, 5.05, 46.56], [1.5, 7.84, 44.48], [5.93, 6.39, 44.48], [1.5, 4.95, 44.48], [5.93, 9.28, 44.48], [5.93, 6.29, 42.4], [1.5, 4.84, 42.4], [5.93, 9.18, 42.4], [1.5, 7.73, 42.4], [1.5, 4.74, 40.32], [5.93, 9.07, 40.32], [1.5, 7.63, 40.32], [5.93, 6.18, 40.32], [5.93, 8.97, 38.24], [1.5, 7.52, 38.24], [5.93, 6.08, 38.24], [1.5, 4.63, 38.24], [1.5, 7.41, 36.18], [5.93, 5.98, 36.19], [1.5, 4.53, 36.17], [5.93, 8.86, 36.17], [5.93, 5.85, 34.1], [1.5, 4.42, 34.14], [5.93, 8.74, 34.06], [1.51, 7.33, 34.05], [4.47, 10.11, 32.05], [5.94, 8.64, 32.02], [4.48, 7.15, 32.01], [5.93, 5.75, 32.09], [4.45, 2.48, 52.8], [2.98, 1.03, 52.8], [4.45, 11.15, 52.8], [2.98, 3.92, 52.8], [2.98, 0.93, 50.72], [4.45, 11.04, 50.72], [2.98, 3.82, 50.72], [4.45, 2.37, 50.72], [4.45, 10.94, 48.64], [2.98, 3.71, 48.64], [4.45, 2.27, 48.64], [2.98, 0.82, 48.64], [2.98, 3.61, 46.56], [4.45, 2.16, 46.56], [2.98, 0.72, 46.56], [4.45, 10.83, 46.56], [4.45, 2.06, 44.48], [2.98, 0.61, 44.48], [4.45, 10.73, 44.48], [2.98, 3.5, 44.48], [2.98, 0.51, 42.4], [4.45, 10.62, 42.4], [2.98, 3.4, 42.4], [4.45, 1.95, 42.4], [4.45, 10.52, 40.32], [2.98, 3.29, 40.32], [4.45, 1.85, 40.32], [2.98, 0.4, 40.32], [2.98, 3.19, 38.24], [4.45, 1.74, 38.24], [2.98, 0.3, 38.24], [4.45, 10.42, 38.24], [4.45, 1.64, 36.17], [2.98, 0.18, 36.18], [4.46, 10.31, 36.17], [2.98, 3.08, 36.21], [2.99, 0.08, 34.08], [4.45, 10.2, 34.04], [2.97, 2.97, 34.12], [4.45, 1.51, 34.13], [1.45, 4.26, 32.01], [2.96, 2.85, 32.12], [1.53, 1.4, 32.14], [2.99, -0.02, 32.01], [4.45, 8.26, 52.8], [2.98, 6.81, 52.8], [4.45, 5.37, 52.8], [2.98, 9.7, 52.8], [2.98, 6.71, 50.72], [4.45, 5.26, 50.72], [2.98, 9.6, 50.72], [4.45, 8.15, 50.72], [4.45, 5.16, 48.64], [2.98, 9.49, 48.64], [4.45, 8.05, 48.64], [2.98, 6.6, 48.64], [2.98, 9.39, 46.56], [4.45, 7.94, 46.56], [2.98, 6.5, 46.56], [4.45, 5.05, 46.56], [4.45, 7.84, 44.48], [2.98, 6.39, 44.48], [4.45, 4.95, 44.48], [2.98, 9.28, 44.48], [2.98, 6.29, 42.4], [4.45, 4.84, 42.4], [2.98, 9.18, 42.4], [4.45, 7.73, 42.4], [4.45, 4.74, 40.32], [2.98, 9.07, 40.32], [4.45, 7.63, 40.32], [2.98, 6.18, 40.32], [2.98, 8.97, 38.24], [4.45, 7.52, 38.24], [2.98, 6.08, 38.24], [4.45, 4.63, 38.24], [4.46, 7.41, 36.16], [2.98, 5.98, 36.18], [4.45, 4.53, 36.19], [2.98, 8.87, 36.12], [2.97, 5.84, 34.08], [4.45, 4.43, 34.1], [2.98, 8.73, 34.08], [4.44, 7.32, 34.04], [1.5, 10.11, 32.05], [2.98, 8.65, 31.78], [1.5, 7.16, 32.08], [2.97, 5.73, 32.03]], "largest_force_eV_per_A": 0.034}, "notes_on_the_results": {"known_limit": "Our DFT code often warns that a k-mesh, which is shifted off Γ, lacks the crystal's symmetry. For 107 bulk crystals with that warning, the HSE06 gaps were within 0.1 eV of VASP's. Its effect on the slabs is untested. ", "warnings": ["CdSnP₂'s bare levels, and so the dipole, are those of its partly filled plane, and may be far from a real surface's. So may the line-up, where the crystals hardly bond.", "The joined cell has rearranged, moving an atom of P in CdSnP₂ by 1.3 Å, and another search could end elsewhere."]}, "run_times": ["structure search with the learned potential PET-MAD and D3 (240 atoms): 282 s on 16 vCPUs (Intel Xeon).", "r²SCAN+rVV10 potentials and edges of a bulk crystal in our DFT code, 2 runs (4 to 8 atoms): 5 to 12 s each on 16 vCPUs (AMD EPYC).", "HSE06 band edges of a bulk crystal in our DFT code, 2 runs (4 to 8 atoms): 9 to 26 s each on 16 vCPUs (AMD EPYC, Intel Xeon).", "r²SCAN+rVV10 relaxation of a slab in our DFT code, 3 runs (240 atoms): 1,633 to 3,876 s each on 60 vCPUs (Intel Xeon).", "r²SCAN+rVV10 single point of a slab in our DFT code (240 atoms): 578 s on 60 vCPUs (Intel Xeon).", "r²SCAN+rVV10 relaxation of a slab in our DFT code, 2 runs (64 to 176 atoms): 119 to 993 s each on 16 vCPUs (Intel Xeon).", "r²SCAN+rVV10 single point of a slab in our DFT code, 2 runs (64 to 176 atoms): 82 to 111 s each on 16 vCPUs (Intel Xeon)."]}